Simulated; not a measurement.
{"series": "Local modes of Cl_C–Si_C in 4H-SiC, by charge", "what_changes": "the charge", "about": "These values are gathered from the members' own records, and the series may have further members that aren't given here. A pair of members is compared in the methods that have both. The methods disagree on it if two put it in opposite orders, each by more than any stated margin, and it's otherwise too close to tell if one is within that margin. Signs are counted likewise. A percentage is null where the mean size is within the margin. Agreement between methods doesn't show that they're right.", "quantities": [{"quantity": "the harmonic wavenumber of the highest local vibrational mode of the defect's light atoms and their neighbours, in cm⁻¹", "methods_and_checks": ["Plane-wave PAW DFT in VASP, by finite displacements, in cells of 64 to 224 sites. Each method relaxes the defect itself, on one fixed lattice. A mode counts as local only outside the host's phonon bands, so a defect with none may still vibrate faster than one whose mode lies in a gap between them. Another method's value is for the mode that is highest in r²SCAN, though it may not be that method's own highest. It's r²SCAN's value times their ratio, which may be from a smaller cell or fewer k-points. A small v is a vacancy. For modes of heavier atoms, r²SCAN passed a check against 45 measured lines in semiconductors, with none in an oxide. It found no mode for one. Its harmonic values of the rest were 2.0% off on average and 9% at worst, and its changes between defects in one host were 8% off, with the right sign in 269 of the 270 that were over 3%. HSE06 was about 2% off, and PBEsol and RPBE 3 to 4% too low."], "members": [{"member": "+1", "note": "In r²SCAN it lies in the gap between the host's phonon bands, from 627 to 740 cm⁻¹. The light atom with the largest share is Si (46%), which is nearest to Si at 2.12 Å and Si at 2.14 Å. Its form may be metastable in r²SCAN.", "r²SCAN": 696.0, "HSE06": 695.0, "PBEsol": 674.0, "RPBE": 682.0}, {"member": "+2", "note": "In r²SCAN it lies in the gap between the host's phonon bands, from 627 to 740 cm⁻¹. The light atom with the largest share is Si (46%), which is nearest to Si at 2.12 Å and Si at 2.14 Å.", "r²SCAN": 700.0, "HSE06": 698.0, "PBEsol": 678.0, "RPBE": 686.0}, {"member": "+3", "note": "In r²SCAN it lies in the gap between the host's phonon bands, from 627 to 740 cm⁻¹. The light atom with the largest share is Si (36%), which is nearest to Si at 2.12 Å and Si at 2.14 Å.", "r²SCAN": 698.0, "HSE06": 698.0, "PBEsol": 677.0, "RPBE": 685.0}], "agreement": {"margin": 10.0, "all methods": {"on_each_member's_sign": {"agree": 3, "disagree": 0}, "on_each_pair's_order": {"agree": 0, "disagree": 0, "too_close_to_tell": 3}}, "HSE06 against r²SCAN": {"on_each_member's_sign": {"agree": 3, "disagree": 0}, "on_each_pair's_order": {"agree": 0, "disagree": 0, "too_close_to_tell": 3}, "mean_difference": -1.0, "mean_absolute_difference_as_percent_of_the_mean_size": 0.1, "mean_absolute_difference_in_changes_between_members_as_percent_of_their_mean_size": null}, "PBEsol against r²SCAN": {"on_each_member's_sign": {"agree": 3, "disagree": 0}, "on_each_pair's_order": {"agree": 0, "disagree": 0, "too_close_to_tell": 3}, "mean_difference": -21.7, "mean_absolute_difference_as_percent_of_the_mean_size": 3.1, "mean_absolute_difference_in_changes_between_members_as_percent_of_their_mean_size": null}, "RPBE against r²SCAN": {"on_each_member's_sign": {"agree": 3, "disagree": 0}, "on_each_pair's_order": {"agree": 0, "disagree": 0, "too_close_to_tell": 3}, "mean_difference": -13.7, "mean_absolute_difference_as_percent_of_the_mean_size": 2.0, "mean_absolute_difference_in_changes_between_members_as_percent_of_their_mean_size": null}}}]}